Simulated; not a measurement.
{"subject": "Diffusion of the Ru interstitial along the coincidence interface of RuAl(110) with Ti(0001)", "series": ["Interstitials diffusing along the coincidence interface of RuAl(110) with Ti(0001), in which the moving element changes", "Diffusion of the Ru interstitial along interfaces of RuAl (CsCl type), in which the liner or cap changes"], "method": "Plane-wave PAW r²SCAN, at a cutoff of 450 eV, with no spin–orbit coupling, zero-point energy, tunnelling or entropy. The periodic cell has 192 sites and one defect, 9.9 Å from its images. Its size is fixed, as are the atoms at its second interface, 12.8 Å away through the RuAl and 9.4 Å on the other side. The perfect crystal's cell has 128 sites, and meshes that are about as dense. A learned potential proposed the defect's forms and the hops between them, some of several atoms at once, from 4.5 Å into the RuAl, where heights are negative, to 1.0 Å beyond the interface. An optimiser of ours then relaxed on r²SCAN's forces the forms that might be lowest, and the forms and saddles of the lowest routes, aiming at 0.03 eV/Å, on 3 k-points and with a Gaussian smearing of 0.25 eV. Those runs had no spin. Hops in which atoms pass from site to site in a ring round the cell, or that take an antisite about half its width from the rest of the defect, were left out. Each relaxed hop was traced from end to end, in steps that move no atom by more than about 1 Å, so a short one may have no points but its ends and its top. No frequencies were calculated. Each energy is a single point on 20 k-points, with a search for lower electronic states, extrapolated from a smearing of 0.15 eV. There the program solves a few k-points and interpolates to the rest, and the search's trials take a coarser mesh. The other methods are such single points on r²SCAN's deciding structures, on 20 k-points, scaled to their own volume of RuAl: PBEsol (360 eV, lengths × 0.9975) and RPBE (360 eV, lengths × 1.0131). Lengths, charges and moments are r²SCAN's. A route is a chain of hops that carries the defect on without end, at least partly along the named direction, and its migration barrier is its highest point over that defect's lowest form. Forms with Ru on the other element's site, beside an extra atom of that, were sought too, and a barrier counts from one if it's lowest. Hops to them weren't sought systematically, though any that turned up count, and that atom wasn't followed away. The clean interface has the crystal's composition, and a strongly bound defect may mean that a real one doesn't. Each migration barrier counts from the lowest state in its own cell, so where the interface binds the mover it can have a higher one than the crystal and still carry more.", "known_errors": "In random cases without a gap, a second search, twice as hard and on another potential, changed the easiest direction's value by 0.03 eV on average (2% of the mean value), and by over 0.1 eV in 4 of 32, and the other direction's by 0.02 eV on average (1% of the mean value), and by over 0.1 eV in 3 of 32. In tests, mostly of metals' grain boundaries, a new search in a cell of about twice the area changed the easiest direction's value by 0.15 eV on average (8% of the mean value), and by over 0.1 eV in 7 of 12, and the other direction's by 0.13 eV on average (6% of the mean value), and by over 0.1 eV in 3 of 11. One ordered boundary or interface at 0 K isn't a real one, which is more disordered and has many routes.", "lab_check": "This sort missed its lab check, of activation energies along wires' interfaces. Differences between liners or caps were off by 0.39 eV, or 128% of their measured size. Real liners and caps are often amorphous, and ours are crystals.", "clean_interface": {"method": "r²SCAN", "surface_cells_of_wire_and_partner": [10, 18], "angle_between_their_shortest_lattice_vectors_deg": 5.3, "wire_strain_percent": 0, "partner_principal_strains_percent": [-2.2, -4.2], "wire_thickness_A": 12.8, "partner_thickness_A": 9.5, "wire_atoms_in_a_full_layer": 20, "wire_atoms_added_at_the_interface": 0, "wires_outer_layers": [{"atoms": 20, "spacing_from_the_partners_first_layer_A": 2.24}], "pairs_across_the_interface": {"Al-Ti": {"shortest_A": 2.73, "within_3.37_A": {"pairs_per_nm2": 25.4, "mean_A": 2.95}}, "Ru-Ti": {"shortest_A": 2.46, "within_3.67_A": {"pairs_per_nm2": 31.8, "mean_A": 2.91}}}, "work_of_separation_J_m2": 4.82, "work_of_parting_one_layer_within_the_wire_J_m2": 4.22, "found_by": "learned potentials' searches over translations and the number of the wire's formula units, with the lowest forms relaxed in r²SCAN. The orientation and termination were chosen, and the interface was kept sharp."}, "in_the_perfect_crystal": [{"defect": "the Ru interstitial", "searched": {"PET-MAD": {"starts": 88, "forms": 2, "paths": 24}, "r²SCAN": {"forms": 2, "paths": 1}}, "forms": [{"form": "A", "atoms_between_sites": ["Ru", "Ru"], "Ru_atom_farthest_off_a_site": {"neighbours_A": {"Ru": [2.31, 2.36], "Al": [2.44, 2.44, 2.44, 2.44]}, "next_atom_beyond_those_A": 3.05, "Voronoi_volume_A3": 13.1, "from_the_nearest_Ru_site_A": 1.16, "Bader_charge_e": -1.37}, "host_atoms_well_off_their_sites": 2, "over_the_lowest_form_eV": {"r²SCAN": 0.0}}], "main_hops": [{"hop": 1, "between_forms": ["A", "A"], "atoms_that_move_A": [["Ru", 1.3], ["Ru", 1.3], ["Ru", 1.16], ["Ru", 1.16], ["Ru", 1.06]], "Ru_at_the_top": {"neighbours_A": {"Ru": [2.34, 2.37], "Al": [2.47, 2.47, 2.47, 2.47]}, "next_atom_beyond_those_A": 3.0, "Voronoi_volume_A3": 13.3, "Bader_charge_e": -1.35}, "top_over_its_two_ends_eV": {"r²SCAN": [0.07, 0.07]}, "top_over_the_lowest_form_eV": {"r²SCAN": 0.07}}], "lowest_route_in_any_direction": {"hops_in_a_repeat": 1, "repeat_A": 5.97, "highest_hop": 1, "migration_barrier_eV": {"r²SCAN": 0.07, "PBEsol": 0.07, "RPBE": 0.06}}}], "at_the_interface": [{"defect": "the Ru interstitial", "searched": {"PET-MAD": {"starts": 396, "forms": 26, "paths": 62}, "r²SCAN": {"forms": 6, "paths": 4, "further_tops_looked_at": 2}}, "forms": [{"form": "A", "atoms_between_sites": ["Ru", "Ti"], "Ru_atom_farthest_off_a_site": {"height_A": 1.14, "neighbours_A": {"Ti": [2.33, 2.34, 2.4, 2.5, 2.64, 2.87], "Al": [2.69]}, "next_atom_beyond_those_A": 3.03, "Voronoi_volume_A3": 13.8, "from_the_nearest_Ru_site_A": 2.92, "moment_muB": -0.0}, "host_atoms_well_off_their_sites": 2, "over_the_lowest_form_eV": {"r²SCAN": 0.0}}, {"form": "B", "atoms_between_sites": ["Ru", "Ti", "Ti"], "Ru_atom_farthest_off_a_site": {"height_A": 1.1, "neighbours_A": {"Ti": [2.31, 2.33, 2.39, 2.54, 2.61], "Al": [2.65]}, "next_atom_beyond_those_A": 2.92, "Voronoi_volume_A3": 13.7, "from_the_nearest_Ru_site_A": 2.86, "moment_muB": 0.0}, "host_atoms_well_off_their_sites": 2, "over_the_lowest_form_eV": {"r²SCAN": 0.22}}, {"form": "C", "atoms_between_sites": ["Ru", "Ti", "Ti", "Ti", "Ti"], "Ru_atom_farthest_off_a_site": {"height_A": 1.2, "neighbours_A": {"Ti": [2.29, 2.29, 2.36, 2.56, 2.6], "Ru": [2.63, 2.81]}, "next_atom_beyond_those_A": 2.95, "Voronoi_volume_A3": 13.1, "from_the_nearest_Ru_site_A": 2.48, "moment_muB": -0.02}, "host_atoms_well_off_their_sites": 1, "over_the_lowest_form_eV": {"r²SCAN": 0.83}}, {"form": "D", "atoms_between_sites": ["Ru", "Ti", "Ti", "Ti"], "Ru_atom_farthest_off_a_site": {"height_A": 1.47, "neighbours_A": {"Ti": [2.33, 2.35, 2.44, 2.47, 2.48]}, "next_atom_beyond_those_A": 2.76, "Voronoi_volume_A3": 13.7, "from_the_nearest_Ru_site_A": 2.76, "moment_muB": -0.01}, "host_atoms_well_off_their_sites": 2, "over_the_lowest_form_eV": {"r²SCAN": 0.92}}, {"form": "E", "atoms_between_sites": ["Ru", "Ti", "Ti", "Ti", "Ti", "Ti"], "Ru_atom_farthest_off_a_site": {"height_A": 1.28, "neighbours_A": {"Ti": [2.29, 2.31, 2.36, 2.55, 2.62], "Ru": [2.67, 2.84]}, "next_atom_beyond_those_A": 2.98, "Voronoi_volume_A3": 13.3, "from_the_nearest_Ru_site_A": 2.51, "moment_muB": -0.02}, "host_atoms_well_off_their_sites": 4, "over_the_lowest_form_eV": {"r²SCAN": 1.01}}, {"form": "F", "atoms_between_sites": ["Ru", "Ti"], "Ru_atom_farthest_off_a_site": {"height_A": 1.15, "neighbours_A": {"Ti": [2.17, 2.26, 2.36]}, "next_atom_beyond_those_A": 2.63, "Voronoi_volume_A3": 13.1, "from_the_nearest_Ru_site_A": 2.87, "moment_muB": -0.0}, "host_atoms_well_off_their_sites": 2, "over_the_lowest_form_eV": {"r²SCAN": 1.94}}], "main_hops": [{"hop": 1, "between_forms": ["C", "D"], "atoms_that_move_A": [["Ru", 2.46], ["Ti", 1.53], ["Ti", 1.44], ["Ti", 1.23], ["Ti", 1.22]], "Ru_at_the_top": {"height_A": 2.22, "neighbours_A": {"Ti": [2.28, 2.3, 2.42, 2.49, 2.53, 2.64, 2.75]}, "next_atom_beyond_those_A": 2.96, "Voronoi_volume_A3": 13.5, "moment_muB": -0.0}, "top_over_its_two_ends_eV": {"r²SCAN": [0.29, 0.2]}, "top_over_the_lowest_form_eV": {"r²SCAN": 1.12}}, {"hop": 2, "between_forms": ["C", "E"], "atoms_that_move_A": [["Ru", 2.95], ["Ti", 1.87], ["Ti", 1.3]], "Ru_at_the_top": {"height_A": 2.18, "neighbours_A": {"Ti": [2.28, 2.31, 2.39, 2.49, 2.57, 2.67, 2.73]}, "next_atom_beyond_those_A": 2.98, "Voronoi_volume_A3": 13.6}, "top_over_its_two_ends_eV": {"r²SCAN": [0.32, 0.14]}, "top_over_the_lowest_form_eV": {"r²SCAN": 1.15}}, {"hop": 3, "between_forms": ["A", "D"], "atoms_that_move_A": [["Ru", 3.42], ["Ti", 1.33], ["Ti", 1.09], ["Ti", 0.86], ["Ti", 0.84]], "Ru_at_the_top": {"height_A": 2.34, "neighbours_A": {"Ti": [2.22, 2.27, 2.45, 2.46, 2.65]}, "next_atom_beyond_those_A": 2.81, "Voronoi_volume_A3": 14.0}, "top_over_its_two_ends_eV": {"r²SCAN": [1.26, 0.34]}, "top_over_the_lowest_form_eV": {"r²SCAN": 1.26}}, {"hop": 4, "between_forms": ["A", "E"], "atoms_that_move_A": [["Ru", 2.38], ["Ti", 2.22], ["Ti", 1.14], ["Ti", 1.11]], "Ru_at_the_top": {"height_A": 2.61, "neighbours_A": {"Ti": [2.32, 2.32, 2.39, 2.4, 2.54, 2.69]}, "next_atom_beyond_those_A": 2.95, "Voronoi_volume_A3": 14.0}, "top_over_its_two_ends_eV": {"r²SCAN": [1.47, 0.46]}, "top_over_the_lowest_form_eV": {"r²SCAN": 1.47}}], "lowest_route_along_[001]": {"hops_in_a_repeat": 4, "repeat_A": {"[001]": 8.95, "[1-10]": 4.22}, "highest_hop": 4, "migration_barrier_eV": {"r²SCAN": 1.47, "PBEsol": 1.48, "RPBE": 1.3}}, "lowest_route_along_[1-10]": {"hops_in_a_repeat": 4, "repeat_A": {"[001]": 8.95, "[1-10]": 4.22}, "highest_hop": 4, "migration_barrier_eV": {"r²SCAN": 1.47, "PBEsol": 1.48, "RPBE": 1.3}}}], "result": {"in the perfect crystal": {"migration_barrier_eV": {"r²SCAN": 0.07, "PBEsol": 0.07, "RPBE": 0.06}}, "along [001]": {"migration_barrier_eV": {"r²SCAN": 1.47, "PBEsol": 1.48, "RPBE": 1.3}}, "along [1-10]": {"migration_barrier_eV": {"r²SCAN": 1.47, "PBEsol": 1.48, "RPBE": 1.3}}, "segregation_energy_eV_negative_if_bound": {"r²SCAN": -4.32, "PBEsol": -4.92, "RPBE": -4.05}, "easiest_top_over_the_lowest_state_in_the_perfect_crystal_eV": {"r²SCAN": -2.85, "PBEsol": -3.45, "RPBE": -2.75}, "easiest_direction_less_the_perfect_crystal_eV": {"r²SCAN": 1.4, "PBEsol": 1.41, "RPBE": 1.24}, "agreement": "The methods agree on the sign. In r²SCAN, PBEsol and RPBE the migration barrier is higher along the interface. They span 0.17 eV, or 12% of the largest.", "with_the_segregation_energy_counted": {"about": "That difference plus the segregation energy is the change in the activation energy of the flux that this defect carries, while it's dilute and in equilibrium with the perfect crystal. A strongly bound one soon fills its sites, and then gains less. Another defect may carry more.", "easiest_direction_less_the_perfect_crystal_eV": {"r²SCAN": -2.92, "PBEsol": -3.52, "RPBE": -2.81}, "agreement": "The methods agree on the sign. In r²SCAN, PBEsol and RPBE that flux has a lower activation energy along the interface. They span 0.71 eV, or 20% of the largest."}, "log10_rates": {"about": "The common logarithm of (kT/h) exp(−E/kT), per second, with that migration barrier as E. The prefactor is assumed, and entropies and correlation are left out, so it may be off by a few powers of ten. It's for a defect that is already there.", "at_100_C": {"easiest direction": {"r²SCAN": -7.0, "PBEsol": -7.1, "RPBE": -4.7, "spread": 2.4}, "perfect crystal": {"r²SCAN": 11.9, "PBEsol": 11.9, "RPBE": 12.1, "spread": 0.2}}, "at_400_C": {"easiest direction": {"r²SCAN": 2.1, "PBEsol": 2.1, "RPBE": 3.4, "spread": 1.3}, "perfect crystal": {"r²SCAN": 12.6, "PBEsol": 12.6, "RPBE": 12.7, "spread": 0.1}}}}, "structures": {"of": "the Ru interstitial, at the interface, relaxed in r²SCAN", "cell_A": [[8.9482, 4.2182, 0.0], [-2.9827, 12.6547, 0.0], [-0.1492, -0.9537, 22.2344]], "interface_at_z_A": 11.12, "symbols": "Al Al Al Al Al Al Al Al Al Al Ti Ti Ti Ti Ti Ti Ti Ti Ti Ti Ti Ti Ti Ti Ti Ti Ti Ti Ru Ru Ru Ru Ru Ru Ru Ru Ru Ru Al Al Al Al Al Al Al Al Al Al Al Al Al Al Al Al Al Al Al Al Al Al Al Al Al Al Al Al Al Al Al Al Al Al Al Al Al Al Al Al Al Al Al Al Al Al Al Al Al Al Ti Ti Ti Ti Ti Ti Ti Ti Ti Ti Ti Ti Ti Ti Ti Ti Ti Ti Ti Ti Ti Ti Ti Ti Ti Ti Ti Ti Ti Ti Ti Ti Ti Ti Ti Ti Ti Ti Ti Ti Ti Ti Ti Ti Ti Ti Ti Ti Ti Ti Ti Ti Ti Ti Ru Ru Ru Ru Ru Ru Ru Ru Ru Ru Ru Ru Ru Ru Ru Ru Ru Ru Ru Ru Ru Ru Ru Ru Ru Ru Ru Ru Ru Ru Ru Ru Ru Ru Ru Ru Ru Ru Ru Ru Ru Ru Ru Ru Ru Ru Ru Ru Ru Ru Ru", "lowest_form_A": [[1.38, 1.24, 21.7], [1.42, 5.46, 21.79], [1.3, 9.68, 21.8], [4.34, 1.22, 21.7], [4.41, 5.44, 21.79], [4.32, 9.67, 21.76], [4.3, 13.88, 21.74], [7.38, 5.45, 21.75], [-1.6, 5.46, 21.75], [-1.68, 9.68, 21.79], [5.66, 13.47, 19.33], [6.72, 10.92, 19.28], [-1.22, 3.97, 19.33], [-0.05, 1.44, 19.28], [3.97, 11.2, 19.32], [4.97, 8.47, 19.32], [6.04, 5.85, 19.37], [7.35, 3.35, 19.55], [1.17, 11.45, 19.47], [2.27, 8.81, 19.4], [3.26, 6.08, 19.41], [4.46, 3.52, 19.54], [2.78, 13.7, 19.25], [-0.48, 9.04, 19.4], [0.5, 6.36, 19.38], [1.59, 3.73, 19.47], [2.86, 1.25, 19.24], [-1.7, 11.62, 19.53], [-0.14, -0.89, 21.57], [-0.09, 3.38, 21.46], [-0.14, 7.58, 21.45], [-0.17, 11.75, 21.54], [2.89, 3.37, 21.54], [2.87, 7.56, 21.46], [2.82, 11.73, 21.48], [5.86, 3.34, 21.57], [5.86, 7.55, 21.42], [5.82, 11.78, 21.43], [1.53, 4.3, 1.51], [1.52, 8.52, 1.5], [1.51, 12.73, 1.51], [4.51, 4.3, 1.54], [4.52, 8.52, 1.49], [4.49, 12.73, 1.49], [7.49, 4.3, 1.54], [7.5, 8.52, 1.49], [-1.48, 8.51, 1.49], [-1.47, 12.74, 1.54], [1.53, 6.41, 3.66], [1.52, 10.62, 3.65], [4.5, 2.19, 3.64], [4.52, 6.41, 3.66], [4.52, 10.62, 3.65], [4.49, 14.84, 3.65], [7.51, 6.41, 3.65], [-1.45, 6.41, 3.65], [-1.47, 10.62, 3.66], [1.53, 2.19, 3.64], [1.54, 8.52, 5.71], [1.52, 12.74, 5.72], [4.52, 4.31, 5.75], [4.53, 8.53, 5.72], [4.51, 12.74, 5.72], [7.49, 4.31, 5.75], [7.52, 8.52, 5.73], [-1.45, 8.53, 5.72], [-1.46, 12.74, 5.74], [1.54, 4.31, 5.75], [1.53, 10.63, 7.85], [4.51, 2.2, 7.84], [4.55, 6.42, 7.83], [4.54, 10.64, 7.83], [4.51, 14.84, 7.85], [7.52, 6.42, 7.84], [-1.42, 6.42, 7.88], [-1.47, 10.63, 7.82], [1.54, 2.2, 7.84], [1.55, 6.42, 7.85], [1.48, 12.72, 9.89], [4.54, 4.32, 9.95], [4.57, 8.52, 9.82], [4.5, 12.76, 9.81], [7.5, 4.29, 9.95], [7.58, 8.55, 9.9], [-1.45, 8.46, 9.87], [-1.48, 12.73, 9.89], [1.58, 4.34, 9.95], [1.6, 8.55, 9.86], [4.46, 14.62, 12.05], [5.4, 11.85, 12.25], [6.17, 8.98, 12.27], [7.54, 6.48, 12.06], [2.94, 12.46, 12.28], [3.56, 9.28, 12.26], [4.64, 6.67, 12.06], [5.98, 4.29, 12.41], [-0.19, 12.52, 12.35], [1.46, 10.64, 11.84], [1.81, 6.66, 12.09], [3.13, 4.38, 12.42], [4.45, 2.05, 12.05], [-1.62, 10.07, 12.18], [-1.11, 6.81, 12.26], [0.18, 4.5, 12.39], [1.52, 2.17, 12.02], [0.02, -0.09, 12.37], [5.5, 13.51, 14.49], [6.56, 10.76, 14.67], [-1.21, 4.05, 14.65], [0.06, 1.56, 14.52], [3.79, 11.05, 14.55], [4.9, 8.44, 14.66], [6.12, 5.98, 14.55], [7.36, 3.46, 14.68], [1.04, 11.34, 14.59], [2.08, 8.67, 14.58], [3.31, 6.17, 14.56], [4.51, 3.64, 14.74], [2.74, 13.79, 14.56], [-0.73, 8.9, 14.63], [0.48, 6.36, 14.58], [1.66, 3.84, 14.7], [2.87, 1.36, 14.55], [-1.77, 11.57, 14.67], [4.21, 14.41, 16.98], [5.29, 11.86, 16.95], [6.43, 9.23, 17.05], [7.57, 6.6, 16.98], [2.49, 12.05, 17.01], [3.63, 9.51, 17.01], [4.77, 6.84, 17.01], [5.98, 4.25, 17.15], [-0.3, 12.25, 17.07], [0.84, 9.73, 16.95], [1.99, 7.12, 17.02], [3.14, 4.5, 17.14], [4.32, 1.96, 16.99], [-1.94, 9.92, 17.01], [-0.79, 7.36, 17.01], [0.32, 4.77, 17.09], [1.46, 2.18, 16.99], [-0.14, -0.18, 17.11], [0.04, 2.2, 1.52], [0.03, 6.41, 1.54], [0.01, 10.62, 1.56], [3.01, 2.19, 1.5], [3.03, 6.41, 1.56], [3.01, 10.62, 1.55], [2.99, 14.83, 1.51], [6.02, 6.41, 1.54], [6.0, 10.62, 1.53], [5.97, 14.83, 1.54], [0.05, 4.3, 3.62], [0.03, 8.52, 3.61], [0.03, 12.73, 3.62], [3.02, 4.3, 3.63], [3.03, 8.52, 3.61], [3.01, 12.73, 3.62], [6.0, 4.3, 3.64], [6.02, 8.52, 3.61], [5.99, 12.73, 3.61], [0.03, 0.08, 3.63], [0.04, 6.42, 5.75], [0.04, 10.63, 5.74], [3.02, 2.2, 5.75], [3.03, 6.42, 5.75], [3.02, 10.64, 5.74], [3.02, 14.85, 5.75], [6.02, 6.42, 5.75], [6.02, 10.63, 5.75], [5.99, 14.85, 5.74], [0.05, 2.2, 5.75], [0.06, 8.52, 7.84], [3.04, 4.31, 7.89], [3.04, 8.54, 7.82], [3.0, 12.74, 7.83], [6.02, 4.3, 7.89], [6.05, 8.53, 7.84], [6.02, 12.73, 7.84], [0.03, 0.08, 7.88], [0.08, 4.32, 7.88], [0.4, 8.59, 12.26], [3.02, 2.19, 10.05], [3.1, 6.47, 10.03], [3.09, 10.67, 10.03], [3.0, 14.83, 10.07], [6.06, 6.45, 10.05], [6.01, 10.59, 10.18], [6.02, 14.8, 10.1], [0.06, 2.21, 10.05], [0.12, 6.46, 10.09], [-0.03, 10.58, 10.01], [0.03, 12.73, 7.86]], "top_of_the_easiest_route_A": [[1.38, 1.24, 21.7], [1.42, 5.46, 21.79], [1.3, 9.68, 21.8], [4.34, 1.22, 21.7], [4.41, 5.44, 21.79], [4.32, 9.67, 21.76], [4.3, 13.88, 21.74], [7.38, 5.45, 21.75], [-1.6, 5.46, 21.75], [-1.68, 9.68, 21.79], [5.66, 13.47, 19.33], [6.72, 10.92, 19.28], [-1.22, 3.97, 19.33], [-0.05, 1.44, 19.28], [3.97, 11.2, 19.32], [4.97, 8.47, 19.32], [6.04, 5.85, 19.37], [7.35, 3.35, 19.55], [1.17, 11.45, 19.47], [2.27, 8.81, 19.4], [3.26, 6.08, 19.41], [4.46, 3.52, 19.54], [2.78, 13.7, 19.25], [-0.48, 9.04, 19.4], [0.5, 6.36, 19.38], [1.59, 3.73, 19.47], [2.86, 1.25, 19.24], [-1.7, 11.62, 19.53], [-0.14, -0.89, 21.57], [-0.09, 3.38, 21.46], [-0.14, 7.58, 21.45], [-0.17, 11.75, 21.54], [2.89, 3.37, 21.54], [2.87, 7.56, 21.46], [2.82, 11.73, 21.48], [5.86, 3.34, 21.57], [5.86, 7.55, 21.42], [5.82, 11.78, 21.43], [1.53, 4.31, 1.5], [1.52, 8.53, 1.49], [1.51, 12.74, 1.5], [4.51, 4.31, 1.53], [4.51, 8.53, 1.48], [4.49, 12.74, 1.48], [7.48, 4.31, 1.53], [7.5, 8.53, 1.48], [-1.48, 8.52, 1.48], [-1.47, 12.75, 1.53], [1.53, 6.43, 3.64], [1.52, 10.64, 3.65], [4.51, 2.21, 3.63], [4.53, 6.43, 3.65], [4.52, 10.65, 3.64], [4.49, 14.86, 3.64], [7.51, 6.43, 3.64], [-1.45, 6.43, 3.64], [-1.48, 10.65, 3.65], [1.54, 2.21, 3.63], [1.52, 8.56, 5.67], [1.53, 12.77, 5.7], [4.51, 4.34, 5.72], [4.55, 8.56, 5.66], [4.51, 12.77, 5.7], [7.49, 4.34, 5.71], [7.52, 8.56, 5.68], [-1.46, 8.56, 5.69], [-1.47, 12.77, 5.7], [1.54, 4.34, 5.71], [1.54, 10.67, 7.8], [4.51, 2.24, 7.84], [4.55, 6.44, 7.81], [4.53, 10.68, 7.84], [4.51, 14.89, 7.87], [7.52, 6.46, 7.81], [-1.42, 6.46, 7.87], [-1.49, 10.67, 7.82], [1.54, 2.25, 7.82], [1.55, 6.46, 7.83], [1.47, 12.8, 9.81], [4.53, 4.35, 9.89], [4.61, 8.54, 9.72], [4.51, 12.79, 9.86], [7.47, 4.35, 9.87], [7.58, 8.6, 9.84], [-1.47, 8.56, 9.82], [-1.5, 12.82, 9.82], [1.56, 4.38, 9.89], [1.66, 8.54, 9.68], [4.18, 14.38, 12.22], [5.17, 11.6, 12.35], [6.25, 9.04, 12.2], [7.54, 6.53, 12.06], [2.53, 11.99, 12.18], [3.48, 9.23, 11.99], [4.66, 6.62, 12.0], [5.98, 4.22, 12.34], [-0.29, 12.21, 12.2], [0.52, 9.45, 11.84], [1.8, 6.9, 12.17], [3.07, 4.38, 12.32], [4.34, 1.88, 12.13], [-2.07, 9.86, 12.26], [-1.06, 7.08, 12.23], [0.21, 4.65, 12.36], [1.47, 2.14, 12.04], [-0.08, -0.16, 12.26], [5.48, 13.35, 14.55], [6.65, 10.78, 14.63], [-1.23, 4.0, 14.58], [-0.04, 1.49, 14.5], [3.74, 10.98, 14.7], [4.92, 8.45, 14.46], [6.1, 5.92, 14.5], [7.34, 3.34, 14.62], [0.9, 11.52, 14.73], [2.49, 8.19, 15.49], [3.31, 5.97, 14.52], [4.49, 3.53, 14.62], [2.7, 13.65, 14.54], [-0.63, 8.9, 14.49], [0.48, 6.37, 14.63], [1.63, 3.76, 14.63], [2.75, 1.25, 14.48], [-1.83, 11.54, 14.62], [4.19, 14.4, 17.0], [5.32, 11.88, 17.0], [6.46, 9.22, 17.02], [7.54, 6.59, 16.98], [2.49, 12.06, 17.04], [3.79, 9.61, 17.18], [4.71, 6.89, 16.95], [5.94, 4.24, 17.1], [-0.35, 12.26, 17.1], [0.83, 9.76, 17.02], [1.95, 6.87, 17.27], [3.16, 4.43, 17.1], [4.3, 1.92, 16.96], [-1.92, 9.93, 16.99], [-0.78, 7.41, 16.99], [0.25, 4.71, 17.06], [1.42, 2.15, 16.99], [-0.18, -0.2, 17.09], [0.04, 2.21, 1.51], [0.03, 6.42, 1.53], [0.0, 10.63, 1.55], [3.01, 2.2, 1.5], [3.03, 6.42, 1.55], [3.01, 10.64, 1.54], [2.99, 14.84, 1.51], [6.02, 6.43, 1.54], [6.0, 10.64, 1.52], [5.96, 14.85, 1.53], [0.05, 4.32, 3.6], [0.03, 8.54, 3.59], [0.03, 12.76, 3.6], [3.02, 4.32, 3.61], [3.02, 8.54, 3.59], [3.01, 12.75, 3.6], [6.0, 4.32, 3.62], [6.02, 8.54, 3.58], [5.99, 12.76, 3.59], [0.03, 0.1, 3.61], [0.04, 6.45, 5.74], [0.03, 10.67, 5.73], [3.02, 2.23, 5.73], [3.03, 6.45, 5.73], [3.03, 10.66, 5.73], [3.02, 14.88, 5.74], [6.02, 6.44, 5.73], [6.02, 10.67, 5.74], [5.98, 14.88, 5.74], [0.05, 2.23, 5.73], [0.04, 8.57, 7.79], [3.04, 4.35, 7.86], [3.07, 8.56, 7.73], [3.03, 12.79, 7.82], [6.01, 4.33, 7.85], [6.06, 8.57, 7.79], [6.0, 12.77, 7.82], [0.03, 0.13, 7.82], [0.07, 4.36, 7.83], [1.86, 9.56, 13.73], [3.0, 2.24, 10.05], [3.08, 6.5, 10.05], [3.02, 10.68, 10.06], [2.99, 14.85, 10.12], [6.06, 6.48, 10.01], [6.01, 10.64, 10.16], [5.99, 14.92, 10.15], [0.04, 2.26, 10.02], [0.11, 6.56, 10.12], [0.01, 10.7, 9.98], [0.02, 12.79, 7.79]]}, "run_times": ["search for forms and paths on the learned potential PET-MAD (193 atoms): 7,752 s on 16 vCPUs (AMD EPYC).", "r²SCAN relaxations of forms, paths and saddles in the DFT code, 15 runs (129 to 193 atoms): 261 to 18,109 s each on 8 vCPUs (AMD EPYC, Intel Xeon).", "search for forms and paths on the learned potential PET-MAD, 7 runs (129 to 193 atoms): 3 to 758 s each on 8 vCPUs (AMD EPYC, Intel Xeon).", "r²SCAN single point, with a search for lower electronic states, in the DFT code, 10 runs (193 atoms): 65 to 264 s each on one H100.", "PBEsol stresses of the perfect crystal, for its lattice, in the DFT code (2 atoms): 5 s on 16 vCPUs (AMD EPYC).", "PBEsol single point, with a search for lower electronic states, in the DFT code, 2 runs (193 atoms): 28 to 29 s each on one H100.", "RPBE stresses of the perfect crystal, for its lattice, in the DFT code (2 atoms): 5 s on 16 vCPUs (AMD EPYC).", "RPBE single point, with a search for lower electronic states, in the DFT code, 2 runs (193 atoms): 29 to 34 s each on one H100.", "r²SCAN single point, with a search for lower electronic states, in the DFT code, 4 runs (128 to 192 atoms): 28 to 64 s each on one H200.", "PBEsol single point, with a search for lower electronic states, in the DFT code, 4 runs (128 to 192 atoms): 17 to 25 s each on one H200.", "RPBE single point, with a search for lower electronic states, in the DFT code, 4 runs (128 to 192 atoms): 17 to 30 s each on one H200."]}